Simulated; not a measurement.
{"material": "Fm-3m K₂O(111) on P-3c1 Mg₄Nb₂O₉(0001)", "family": "junctions of semiconductors and insulators", "design": {"substrate": "Mg4Nb2O9", "film": "K2O", "fit": 1}, "method": "One abrupt interface between two stoichiometric slabs in vacuum, at 0 K, with the film strained to the substrate. Indices are on the axes of each space group's standard setting. Each crystal was relaxed beforehand in r²SCAN+rVV10 in VASP. The learned potential PET-MAD ranked its faces and endings, and with D3 chose the arrangement, and but for magnetic metals and some other magnets set the film's thinning and inner displacements and each slab's far face, which DFT holds as they are. r²SCAN+rVV10 in our DFT code (PAW, 480 eV, dipole correction) relaxed up to 6 Å on each side of the interface, and the same atoms of each slab alone, for up to three pairs of endings. The values are those of the pair with the highest work of separation less the cost of its two cuts, which is the potential's less what the bare slabs gain in DFT. Band edges are those of the unstrained bulk crystals in HSE06, plus any spin–orbit shift from r²SCAN in VASP, lined up by the atoms' potentials in each slab's middle, and followed to the interface along any field there.", "check_against_measurements": {"summary": "The valence offsets were compared with published measurements on 103 pairs, whatever face was measured, and the conduction offsets on 40, many of them derived from measured gaps. They were 0.91 and 0.93 eV off (root mean square). Half of the valence offsets were within 0.38 eV, but 19 missed by over 1 eV, and the worst by 3.9 eV. Sorted afterwards, those with a face that is said to be made neutral by a partly filled plane, or with a warning of a field, did no better than predicting no change, and those with a gap of over 6 eV were about 1.2 eV off. The work and the dipole are unchecked. About a fifth of the library was added after this comparison: most of its magnets, ordered alloys and semimetals, every crystal of over 24 atoms, and those with Pr, Nd or a noble gas.", "properties": {"valence offset": {"bar": "missed, with a mean error in a change of 0.92 eV, against a bar of 0.35 and 1.76 for predicting no change", "least_change_taken_as_resolved": "0.95 eV"}, "conduction offset": {"bar": "missed, with a mean error in a change of 0.70 eV, against a bar of 0.35 and 1.42 for predicting no change", "least_change_taken_as_resolved": "0.95 eV"}}}, "known_limit": "Our DFT code often warns that a k-mesh, which is shifted off Γ, lacks the crystal's symmetry. For 107 bulk crystals with that warning, the HSE06 gaps were within 0.1 eV of VASP's. Its effect on the slabs is untested.", "warnings": ["Only those faces of Mg₄Nb₂O₉ that have small cells were tried, so it may have one of lower energy.", "Nothing tests how far the two crystals would react in time, or whether this interface could be grown. Other faces, endings or oxygen contents can give very different values."], "caution": "Some of these results are doubtful; see the notes after them.", "substrate": {"formula": "Mg4Nb2O9", "space_group": "P-3c1", "lattice_lengths_A": [5.138, 5.138, 13.939], "face": "(0001)", "cells_in_the_ending": 1, "outer_planes_before_relaxing": "Mg, O₃ at 0.9 Å, Nb at 1.7 Å, Mg at 2.4 Å", "on_the_relaxed_bare_face": "each element's outermost atom lies at a depth of 0.0 Å for Mg, 0.4 Å for O and 1.2 Å for Nb", "hse06_gap_eV": 5.25, "r2scan_rvv10_gap_without_spin_orbit_coupling_eV": 4.14, "spin_orbit_coupling_included": true, "bare_ionisation_energy_eV": 7.06, "bare_electron_affinity_eV": 1.82}, "film": {"formula": "K2O", "space_group": "Fm-3m", "lattice_lengths_A": [6.331, 6.331, 6.331], "face": "(111)", "cells_in_the_ending": 1, "outer_planes_before_relaxing": "K, O at 0.9 Å, K at 1.8 Å", "on_the_relaxed_bare_face": "each element's outermost atom lies at a depth of 0.0 Å for K and 1.0 Å for O", "note": "The lattice lengths are the unstrained crystal's, and the bare levels the strained film's.", "hse06_gap_eV": 3.22, "r2scan_rvv10_gap_without_spin_orbit_coupling_eV": 2.21, "spin_orbit_coupling_included": false, "bare_ionisation_energy_eV": 2.7, "bare_electron_affinity_eV": -0.52}, "fit": "4 cells of K₂O(111) on 3 of Mg₄Nb₂O₉(0001), with [01-1] along [1-100], in 68.6 Å² and 195 atoms; the film is strained by −0.6% and −0.6% in the plane and +0.8% along its normal", "values": {"valence_offset_eV": 2.76, "conduction_offset_eV": 0.73, "work_of_separation_J_per_m2": 1.3, "shortest_distance_across_A": 1.89, "interface_dipole_eV": -1.6, "alignment": "staggered (type II), with the lower conduction edge in Mg₄Nb₂O₉ and the higher valence edge in K₂O"}, "standard_errors": {}, "definitions": {"valence_offset_eV": "The film's valence edge less the substrate's.", "conduction_offset_eV": "The film's conduction edge less the substrate's.", "work_of_separation_J_per_m2": "The energy to part the interface into two relaxed slabs, with the film still strained.", "shortest_distance_across_A": "The shortest distance between an atom of the substrate and one of the film.", "interface_dipole_eV": "How far joining raises the film's levels against the substrate's, from where a common vacuum level puts them."}, "search": ["the learned potential PET-MAD, with D3's dispersion, relaxed 32 placings, and has a work of separation of 1.41 J/m² for this one", "Mg₄Nb₂O₉ ends, before relaxing and in one cell of its face, in Mg, O₃ at 0.9 Å, Nb at 1.7 Å, Mg at 2.4 Å", "K₂O ends, before relaxing and in one cell of its face, in K, O at 0.9 Å, K at 1.8 Å"], "other_endings": [], "bonding": "shortest distance across 1.89 Å (O–Mg, the film's atom first); contacts within 1.17 times their covalent radii and 0.7 Å of both atoms' shortest: O–Mg 2.9 per nm² at 1.89–1.90 Å, K–O 14.6 per nm² at 2.58–3.11 Å, K–Nb 2.9 per nm² at 3.38–3.88 Å", "structure": {"cell_A": [[0.0, 8.899, 0.0], [-7.707, -4.449, 0.0], [0.0, 0.0, 51.84]], "symbols": "Mg O O O Nb Mg O O O Mg Nb O O O Mg Mg O O O Nb Mg O O O Mg Nb O O O Mg Mg O O O Nb Mg O O O Mg Nb O O O Mg Mg O O O Nb Mg O O O Mg Nb O O O Mg Mg O O O Nb Mg O O O Mg Nb O O O Mg Mg O O O Nb Mg O O O Mg Nb O O O Mg Mg O O O Nb Mg O O O Mg Nb O O O Mg Mg O O O Nb Mg O O O Mg Nb O O O Mg Mg O O O Nb Mg O O O Mg Nb O O O Mg K O K K O K K O K K O K K O K K O K K O K K O K K O K K O K K O K K O K K O K K O K K O K K O K K O K K O K K O K K O K", "substrate_atoms": 135, "positions_from_the_learned_potential_A": [[-5.14, 2.96, 6.67], [-0.95, 1.39, 7.02], [-3.46, 0.13, 7.02], [-3.3, 2.92, 7.02], [-5.14, -0.0, 7.84], [-2.57, 1.48, 8.41], [-6.95, 3.15, 9.34], [-4.39, 1.3, 9.34], [-1.51, -0.01, 9.34], [-5.14, 2.97, 10.2], [-5.14, -0.0, 10.84], [-3.54, 3.03, 11.66], [-5.99, 4.32, 11.66], [-5.88, 1.55, 11.66], [-2.57, 1.48, 12.61], [-5.14, 2.97, 13.06], [-4.17, 1.42, 14.01], [-1.72, 0.13, 14.01], [-1.82, 2.9, 14.01], [-5.14, -0.0, 14.81], [-2.57, 1.48, 15.5], [-5.88, 1.29, 16.32], [-3.31, 3.16, 16.32], [-3.65, -0.0, 16.32], [-5.14, 2.97, 17.14], [-5.14, -0.0, 17.83], [-6.74, 3.03, 18.63], [-4.28, 4.32, 18.63], [-4.39, 1.55, 18.63], [-2.57, 1.48, 19.58], [-5.14, 2.97, 20.03], [-0.97, 1.42, 20.98], [-3.42, 0.13, 20.98], [-3.32, 2.9, 20.98], [-5.15, -0.01, 21.78], [-2.56, 1.48, 22.26], [-7.0, 3.16, 23.29], [-4.26, 1.32, 23.34], [-1.59, 0.07, 23.39], [-5.13, 2.98, 24.21], [-5.17, -0.03, 24.78], [-3.45, 3.03, 25.6], [-6.01, 4.33, 25.62], [-5.82, 1.54, 25.53], [-2.57, 1.47, 24.84], [-0.0, 2.96, 6.67], [-3.52, 5.84, 7.02], [-6.03, 4.58, 7.02], [-5.87, -1.52, 7.02], [-0.0, 8.9, 7.84], [-5.14, 5.93, 8.41], [-1.81, 3.15, 9.34], [-6.96, -3.14, 9.34], [-4.07, 4.44, 9.34], [-0.0, 2.97, 10.2], [-7.71, 4.45, 10.84], [-6.11, -1.42, 11.66], [-0.85, 4.32, 11.66], [-0.75, 1.55, 11.66], [-5.14, -2.97, 12.61], [-0.0, 2.97, 13.06], [-6.74, -3.03, 14.01], [-4.28, 4.58, 14.01], [-4.39, -1.55, 14.01], [0.0, 0.0, 14.81], [-5.14, -2.97, 15.5], [-0.75, 1.29, 16.32], [-5.88, -1.29, 16.32], [-6.22, 4.45, 16.32], [-0.0, 2.97, 17.14], [0.0, 0.0, 17.83], [-1.6, 3.03, 18.63], [-6.85, -0.13, 18.63], [-6.96, -2.9, 18.63], [-5.14, -2.97, 19.58], [-0.0, 2.97, 20.03], [-3.54, 5.87, 20.98], [-5.99, 4.58, 20.98], [-5.88, -1.55, 20.98], [-7.68, 4.46, 21.8], [-5.15, -2.97, 22.49], [-1.86, 3.05, 23.39], [-6.98, -3.17, 23.28], [-4.07, 4.45, 23.28], [-0.0, 2.97, 24.23], [-7.69, 4.37, 24.84], [-6.16, -1.34, 25.66], [-0.93, 4.49, 25.69], [-0.75, 1.47, 25.58], [-5.4, -2.93, 26.48], [-2.57, 7.41, 6.67], [-6.09, 1.39, 7.02], [-0.89, 4.58, 7.02], [-0.73, 7.37, 7.02], [-2.57, 4.45, 7.84], [-0.0, 5.93, 8.41], [-4.38, -1.3, 9.34], [-1.83, 5.75, 9.34], [-6.64, -0.01, 9.34], [-2.57, -1.48, 10.2], [-2.57, 4.45, 10.84], [-0.97, 7.48, 11.66], [-3.42, -0.13, 11.66], [-3.32, 6.0, 11.66], [-7.71, 1.48, 12.61], [-2.57, 7.42, 13.06], [-1.6, 5.87, 14.01], [-6.85, 0.13, 14.01], [-6.96, 2.9, 14.01], [-2.57, 4.45, 14.81], [-7.71, 1.48, 15.5], [-3.31, 5.74, 16.32], [-0.75, 7.61, 16.32], [-1.08, 4.45, 16.32], [-2.57, 7.42, 17.14], [-2.57, 4.45, 17.83], [-4.17, -1.42, 18.63], [-1.72, -0.13, 18.63], [-1.82, 6.0, 18.63], [-7.71, 1.48, 19.58], [-2.57, 7.42, 20.03], [-6.11, 1.42, 20.98], [-0.85, 4.58, 20.98], [-0.75, 7.35, 20.98], [-2.59, 4.46, 21.81], [-0.02, 5.93, 22.45], [-4.39, -1.29, 23.28], [-1.84, 5.73, 23.31], [-6.62, 0.01, 23.26], [-2.6, -1.5, 24.29], [-2.61, 4.53, 24.86], [-0.89, 7.44, 25.7], [-3.48, -0.12, 25.6], [-3.52, 5.94, 25.68], [-7.49, 1.49, 26.46], [-5.16, -0.41, 45.17], [-0.03, 4.04, 44.11], [-6.45, -2.63, 43.19], [-0.03, 4.04, 41.36], [-6.44, -2.63, 40.44], [-5.16, -0.4, 39.54], [-6.45, -2.63, 37.69], [-5.16, -0.4, 36.77], [-0.02, 4.05, 35.85], [-5.16, -0.4, 34.01], [-0.01, 4.12, 33.0], [-6.58, -2.67, 32.09], [-0.3, 4.6, 30.26], [-5.81, -2.91, 28.34], [-4.87, -0.29, 28.11], [-1.31, 6.27, 45.17], [-3.88, 6.27, 44.11], [-2.59, 4.05, 43.19], [-3.88, 6.27, 41.36], [-2.59, 4.05, 40.44], [-1.31, 6.27, 39.54], [-2.59, 4.05, 37.69], [-1.31, 6.27, 36.77], [-3.88, 6.27, 35.85], [-1.31, 6.27, 34.01], [-3.98, 6.21, 33.1], [-2.64, 4.05, 32.21], [-4.06, 6.02, 30.27], [-2.59, 3.92, 29.51], [-2.29, 6.27, 27.99], [-5.16, 4.04, 45.17], [-0.03, 8.49, 44.11], [-6.45, 1.82, 43.19], [-0.03, 8.49, 41.36], [-6.44, 1.82, 40.44], [-5.16, 4.05, 39.54], [-6.45, 1.82, 37.69], [-5.16, 4.05, 36.77], [-0.02, 8.5, 35.85], [-5.16, 4.05, 34.01], [-7.68, 4.05, 33.17], [-6.39, 2.0, 32.13], [-0.26, 8.57, 28.72], [-7.12, 1.57, 28.33], [-4.79, 3.26, 27.83], [-1.31, 1.82, 45.17], [-3.88, 1.82, 44.11], [-2.59, -0.4, 43.19], [-3.88, 1.82, 41.36], [-2.59, -0.4, 40.44], [-1.31, 1.82, 39.54], [-2.59, -0.4, 37.69], [-1.31, 1.82, 36.77], [-3.88, 1.82, 35.85], [-1.31, 1.82, 34.01], [-3.88, 1.83, 33.09], [-2.48, -0.61, 32.09], [-3.37, 1.69, 30.37], [-2.75, -0.63, 29.56], [-0.75, 2.87, 27.72]], "relaxed_positions_A": [[-5.14, 2.96, 6.67], [-0.95, 1.39, 7.02], [-3.46, 0.13, 7.02], [-3.3, 2.92, 7.02], [-5.14, -0.0, 7.84], [-2.57, 1.48, 8.41], [-6.95, 3.15, 9.34], [-4.39, 1.3, 9.34], [-1.51, -0.01, 9.34], [-5.14, 2.97, 10.2], [-5.14, -0.0, 10.84], [-3.54, 3.03, 11.66], [-5.99, 4.32, 11.66], [-5.88, 1.55, 11.66], [-2.57, 1.48, 12.61], [-5.14, 2.97, 13.06], [-4.17, 1.42, 14.01], [-1.72, 0.13, 14.01], [-1.82, 2.9, 14.01], [-5.14, 0.0, 14.81], [-2.57, 1.48, 15.5], [-5.88, 1.29, 16.32], [-3.31, 3.16, 16.32], [-3.65, 0.0, 16.32], [-5.14, 2.97, 17.14], [-5.14, 0.0, 17.83], [-6.74, 3.03, 18.63], [-4.28, 4.32, 18.63], [-4.39, 1.55, 18.63], [-2.57, 1.48, 19.58], [-5.14, 2.97, 20.03], [-0.97, 1.42, 20.98], [-3.42, 0.13, 20.98], [-3.32, 2.9, 20.98], [-5.15, -0.01, 21.79], [-2.56, 1.48, 22.26], [-6.99, 3.15, 23.29], [-4.27, 1.32, 23.33], [-1.59, 0.06, 23.39], [-5.13, 2.98, 24.22], [-5.17, -0.04, 24.78], [-3.45, 3.03, 25.59], [-6.01, 4.32, 25.62], [-5.82, 1.54, 25.52], [-2.57, 1.46, 24.84], [-0.0, 2.96, 6.67], [-3.52, 5.84, 7.02], [-6.03, 4.58, 7.02], [-5.87, -1.52, 7.02], [-0.0, 8.9, 7.84], [-5.14, 5.93, 8.41], [-1.81, 3.15, 9.34], [-6.96, -3.14, 9.34], [-4.07, 4.44, 9.34], [-0.0, 2.97, 10.2], [-7.71, 4.45, 10.84], [-6.11, -1.42, 11.66], [-0.85, 4.32, 11.66], [-0.75, 1.55, 11.66], [-5.14, -2.97, 12.61], [0.0, 2.97, 13.06], [-6.74, -3.03, 14.01], [-4.28, 4.58, 14.01], [-4.39, -1.55, 14.01], [0.0, 0.0, 14.81], [-5.14, -2.97, 15.5], [-0.75, 1.29, 16.32], [-5.88, -1.29, 16.32], [-6.22, 4.45, 16.32], [0.0, 2.97, 17.14], [0.0, 0.0, 17.83], [-1.6, 3.03, 18.63], [-6.85, -0.13, 18.63], [-6.96, -2.9, 18.63], [-5.14, -2.97, 19.58], [0.0, 2.97, 20.03], [-3.54, 5.87, 20.98], [-5.99, 4.58, 20.98], [-5.88, -1.55, 20.98], [-7.68, 4.46, 21.81], [-5.14, -2.97, 22.49], [-1.86, 3.05, 23.38], [-6.97, -3.16, 23.28], [-4.07, 4.44, 23.28], [-0.01, 2.96, 24.25], [-7.69, 4.37, 24.84], [-6.16, -1.35, 25.65], [-0.92, 4.47, 25.67], [-0.75, 1.47, 25.58], [-5.39, -2.94, 26.49], [-2.57, 7.41, 6.67], [-6.09, 1.39, 7.02], [-0.89, 4.58, 7.02], [-0.73, 7.37, 7.02], [-2.57, 4.45, 7.84], [-0.0, 5.93, 8.41], [-4.38, -1.3, 9.34], [-1.83, 5.75, 9.34], [-6.64, -0.01, 9.34], [-2.57, -1.48, 10.2], [-2.57, 4.45, 10.84], [-0.97, 7.48, 11.66], [-3.42, -0.13, 11.66], [-3.32, 6.0, 11.66], [-7.71, 1.48, 12.61], [-2.57, 7.42, 13.06], [-1.6, 5.87, 14.01], [-6.85, 0.13, 14.01], [-6.96, 2.9, 14.01], [-2.57, 4.45, 14.81], [-7.71, 1.48, 15.5], [-3.31, 5.74, 16.32], [-0.75, 7.61, 16.32], [-1.08, 4.45, 16.32], [-2.57, 7.42, 17.14], [-2.57, 4.45, 17.83], [-4.17, -1.42, 18.63], [-1.72, -0.13, 18.63], [-1.82, 6.0, 18.63], [-7.71, 1.48, 19.58], [-2.57, 7.42, 20.03], [-6.11, 1.42, 20.98], [-0.85, 4.58, 20.98], [-0.75, 7.35, 20.98], [-2.59, 4.46, 21.82], [-0.02, 5.93, 22.46], [-4.39, -1.3, 23.28], [-1.84, 5.73, 23.32], [-6.63, 0.0, 23.26], [-2.6, -1.5, 24.31], [-2.6, 4.52, 24.86], [-0.9, 7.43, 25.69], [-3.48, -0.11, 25.59], [-3.5, 5.94, 25.68], [-7.5, 1.49, 26.45], [-5.16, -0.42, 45.21], [-0.03, 4.03, 44.15], [-6.45, -2.64, 43.23], [-0.03, 4.03, 41.4], [-6.44, -2.64, 40.48], [-5.16, -0.41, 39.58], [-6.45, -2.64, 37.73], [-5.16, -0.41, 36.81], [-0.02, 4.04, 35.89], [-5.16, -0.41, 34.05], [-0.0, 4.11, 33.03], [-6.58, -2.67, 32.15], [-0.29, 4.61, 30.27], [-5.8, -2.91, 28.33], [-4.89, -0.28, 28.15], [-1.31, 6.25, 45.21], [-3.88, 6.26, 44.15], [-2.59, 4.03, 43.23], [-3.88, 6.26, 41.4], [-2.59, 4.04, 40.48], [-1.31, 6.26, 39.58], [-2.59, 4.04, 37.73], [-1.31, 6.26, 36.81], [-3.88, 6.26, 35.89], [-1.31, 6.26, 34.05], [-3.97, 6.21, 33.14], [-2.63, 4.04, 32.24], [-4.08, 6.04, 30.3], [-2.59, 3.92, 29.52], [-2.29, 6.25, 28.03], [-5.16, 4.03, 45.21], [-0.03, 8.48, 44.15], [-6.45, 1.81, 43.23], [-0.03, 8.48, 41.4], [-6.44, 1.81, 40.48], [-5.16, 4.04, 39.58], [-6.45, 1.81, 37.73], [-5.16, 4.04, 36.81], [-0.02, 8.48, 35.89], [-5.16, 4.04, 34.05], [-7.68, 4.04, 33.23], [-6.4, 1.98, 32.19], [-0.27, 8.57, 28.71], [-7.13, 1.56, 28.32], [-4.78, 3.27, 27.88], [-1.31, 1.8, 45.21], [-3.88, 1.81, 44.15], [-2.59, -0.42, 43.23], [-3.88, 1.81, 41.4], [-2.59, -0.41, 40.48], [-1.31, 1.81, 39.58], [-2.59, -0.41, 37.73], [-1.31, 1.81, 36.81], [-3.88, 1.81, 35.89], [-1.31, 1.81, 34.05], [-3.88, 1.81, 33.11], [-2.48, -0.6, 32.14], [-3.41, 1.69, 30.41], [-2.75, -0.63, 29.59], [-0.7, 2.87, 27.75]], "largest_force_eV_per_A": 0.046}, "notes_on_the_results": {"warnings": ["Alone, the slab of K₂O has states deep in its gap, as a face that isn't fully reconstructed does. Its bare levels, the dipole and the work may therefore be far from a real surface's, and so may the line-up where the crystals hardly bond.", "The joined cell has rearranged, moving an atom of Mg in Mg₄Nb₂O₉ by 1.7 Å and an atom of K in K₂O by 1.7 Å, and another search could end elsewhere.", "Alone, the slab of Mg₄Nb₂O₉ has rearranged, moving an atom of Mg by 1.6 Å, much as in the joined cell. Its bare levels are that slab's, and the work is measured against it."]}, "run_times": ["structure search with the learned potential PET-MAD and D3 (195 atoms): 418 s on 16 vCPUs (AMD EPYC).", "r²SCAN+rVV10 potentials and edges of a bulk crystal in our DFT code, 2 runs (3 to 30 atoms): 8 s each on 16 vCPUs (AMD EPYC).", "HSE06 band edges of a bulk crystal in our DFT code (30 atoms): 11 s on 60 vCPUs (AMD EPYC).", "HSE06 band edges of a bulk crystal in our DFT code (3 atoms): 5 s on 16 vCPUs (AMD EPYC).", "r²SCAN+rVV10 relaxation of a slab in our DFT code, 3 runs (60 to 195 atoms): 149 to 582 s each on 16 vCPUs (Intel Xeon).", "r²SCAN+rVV10 single point of a slab in our DFT code, 3 runs (60 to 195 atoms): 152 to 663 s each on 16 vCPUs (Intel Xeon)."]}